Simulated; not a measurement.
{"film": "amorphous Ga–Zn oxide (Ga:Zn = 2:1)", "defect": "one F in place of an O", "series": "F atoms in place of O in amorphous Ga–Zn oxide (Ga:Zn = 2:1), from site to site", "method": "Plane-wave PAW DFT in our DFT code, at the one k-point (¼, ¼, ¼) and at the film's own fixed lattice. r²SCAN found the structures, with the middle of a smooth cutoff at 330 eV in the searches and then at 540 eV. HSE06, DD-PBE0 and HISS are single points at those structures, at 510 eV. DD-PBE0 has 1/ε∞ = 0.313 of exact exchange, by the film's calculated ε∞, and HISS is a double range-separated hybrid. An even number of electrons was relaxed without spin, and then tested for a lower magnetic state in r²SCAN, but not in the hybrids. \"HSE06, relaxed\" is no single point, but has each structure converged again in HSE06. At each charge DFT relaxed starting structures about the site. Where a first round of those gave a form of the wanted sort, with an even number of electrons, a learned potential proposed more. The lowest form of that sort was taken, which needn't be the lowest in the cell. Where hops were searched, it then settled, step by step, into any lower minimum that it reaches with its charge kept, either over less than 0.2 eV or, if that minimum is no hop away, by a way no higher than its lowest hop. The film wasn't annealed about it. At +1 it's the ion F⁻ at the chosen O's site, or within 2.5 Å of it. At −1, r²SCAN searched for a form that traps two further electrons on metals, of which one lies within 4.2 Å of that site or of the ion. Where there is none, or the level (+1/−1) lies over the conduction edge, it's a shallow donor as far as this search shows, and any such trap is at most metastable. Its starts had the ion at or beside its site, so that form and level are for an ion that has had no time to diffuse away. Parting into a neutral vacancy and a distant ion is often lower, and is estimated apart, where both were calculated. That adds the vacancy's formation energy to that of the added ion that is its cell's lowest in r²SCAN, with no interaction or barrier. Charge 0 wasn't searched, since all three traps of one electron that we tested gave it to the band in a larger cell. A hop moves the defect by over 1.5 Å, or changes which anions are bonded to each other. It keeps its charge all the way, and in r²SCAN has a barrier back of at least 0.15 eV. Ways on which the charge leaves for a band weren't aimed at, and don't count. A move of under 2.5 Å counts only if the ion both loses a metal and gains one. Changing places with an O was hardly searched. A hop may only cross the void that it's in, and leaving that can take several times as much, so the lowest doesn't show how mobile it is. Its hops were aimed at places between the film's atoms. Most leave its own site vacant, though an O may move in. Those by way of a second vacancy, which may be far lower, weren't searched. A hop's barrier is r²SCAN's highest saddle over the start, with no zero-point energy or correction for images. Where it has several, those within 0.1 eV of that one were tested too, and some lower ones, as where its prefactor is large. Its rate adds the waiting time over any of them that lengthens the wait by a quarter or more in some method. An untested one may still be the slowest. A rate is along that one way, and counts no time in any minimum but the start. A hop's end may fall further. A single hop may be undone, so these aren't the activation energies of diffusion. Climbing-image nudged elastic bands (NEBs) ran towards the likeliest neighbouring minima. A saddle was sought at each hump, and any that converged was relaxed down both sides, until saddles, or NEBs with no hump, joined the two ends, or a few rounds had run. The lowest hops found are given, with each sort of end in turn. Rates are from harmonic transition-state theory with quantum modes and no thermal expansion, times Skodje and Truhlar's tunnelling factor for a parabolic barrier. A prefactor is one saddle's rate divided by exp(−barrier/kT), so it includes the zero-point energy, which the barrier leaves out. Every method's rate has r²SCAN's prefactor, in which any other mode within 15 cm⁻¹ of zero counts as 15. The modes are the whole cell's, at the lower cutoff. Structures and charges are r²SCAN's. A way that was still unjoined after a few rounds of NEBs was dropped, unless those put it under every joined hop, in which case more were run. In, Ga and Zn count as bonded to O, F or N within 2.65, 2.35 and 2.5 Å, and to Cl within 0.35 more. Two anions are bonded within 2.1 Å, or 2.3 with Cl. A metal's count of O leaves out an added O₂. Its bond to O is broken or made if it passes that length by 0.15 Å on both sides.", "film's_making": "The film is modelled by 8 cubic, periodic and stoichiometric cells of 168 atoms, with no surface and no hydrogen of their own. A learned potential cooled each from a melt, at 10 K/ps from 1,900 to 700 K, at no pressure. r²SCAN relaxed the cells to zero pressure, though a cube keeps a shear stress of about 1 GPa, and aged them: it put a vacancy (neutral, and +2) or a proton at each O, or a hydride beside each metal atom, relaxed, undid that and relaxed again, and kept any form that was over 0.04 eV lower with no O–O or metal–metal bond. A wider search can still find lower ones. A sputtered or ALD film isn't made so, and its structure may differ.", "known_errors": "At 14 sites of seven such defects in two compositions, r²SCAN's search was repeated with about twice the starts and paths. Two, of F and Cl in an O's place, found lower starts and hadn't ended. Of the others' 14 lowest barriers, eight stayed within 0.05 eV, and six fell, by 3 to 23%, so a lower hop is often missed. Converged again in cells four times as large, in r²SCAN at the lower cutoff, 13 barriers moved by 0.06 eV (root mean square; 4% of their mean), and one of them by about 20%. Another, which moves 26 atoms, didn't converge there. At the same structures, 94 r²SCAN barriers, none of them O₂'s, differed in VASP by 0.05 eV (root mean square; 4% of their mean), and the oxide ion's by 9%. Against the RPA at the same structures, 131 barriers of F, Cl, N₂ and the oxide ion differed by 8% in r²SCAN, 4% in HSE06, 5% in DD-PBE0 and 14% in HISS (root mean squares, over their mean of 1.3 eV). These defects' prefactors weren't tested, and nor was the harmonic approximation.", "lab_check": "We know of no measured barrier or rate that is surely this defect's, so these values are unchecked.", "cell": {"atoms": "Ga48 Zn24 O96", "side_Å": 12.69, "film's_density_g/cm³": 5.08}, "site": "cell 3, site 93 (Ga2Zn2), an O that was chosen at random, apart from its cell's others", "charges": [{"charge": "+1", "start": {"it_is": "a fluoride ion", "its_anions": [{"atom": "F", "its_metals_(and_how_many_O_each_has)": "Ga at 1.86 Å (3 O), Zn at 2.16 Å (3 O)", "Bader_charge_e": -0.79}]}, "search": "18 relaxations at neighbouring places, 8 NEBs and 8 saddles, some of which may be the same", "hops": [{"hop": "F moves to another place", "its_move_Å": 3.92, "its_metals": {"kept": "Zn", "lost": "Ga", "gained": "Ga"}, "from_its_site_at_the_start_and_the_end_Å": [0.8, 4.1], "an_O_ends_within_1_Å_of_where_it_was": false, "saddles_on_the_way": 2, "film's_change": {"furthest_move": "F by 3.92 Å", "move_over_0.5_Å": "1 F, 2 Ga, 3 O and 1 Zn", "bonds_broken": "1 Ga–O and 2 Zn–O", "bonds_made": "2 Ga–O and 2 Zn–O"}, "saddle": {"its_unstable_mode_moves_most": "F", "its_anions": [{"atom": "F", "its_metals_(and_how_many_O_each_has)": "Ga at 1.97 Å (4 O), Zn at 2.08 Å (4 O), Ga at 2.26 Å (4 O)", "Bader_charge_e": -0.8}], "atoms_within_3.5_Å_of_the_moving_F_xyz": "F 0.00 0.00 0.00; Ga -0.04 -0.73 1.83; Zn -0.03 2.04 0.40; Ga 0.85 0.30 -2.08; O -0.57 1.06 2.02; O -0.46 -0.93 -2.22; O 1.23 -1.91 1.13; O 0.19 2.01 -1.59; O 2.39 -0.12 -1.13; O -1.55 -1.91 1.77; Ga 2.60 -1.65 -0.05; Ga -2.29 -0.81 -1.96; O -2.98 -1.42 -0.39", "imaginary_wavenumber_cm⁻¹": 75}, "end": {"it_is": "a fluoride ion", "its_anions": [{"atom": "F", "its_metals_(and_how_many_O_each_has)": "Ga at 1.96 Å (4 O), Zn at 2.03 Å (3 O)", "Bader_charge_e": -0.8}]}, "end_over_the_start_eV": {"r²SCAN": 0.45, "HSE06": 0.48, "DD-PBE0": 0.47, "HISS": 0.54, "HSE06, relaxed": 0.47}, "barrier_eV": {"r²SCAN": 1.73, "HSE06": 1.76, "DD-PBE0": 1.73, "HISS": 1.8, "HSE06, relaxed": 1.76}, "barrier's_range_across_methods": {"eV": 0.07, "percent_of_their_mean": 4}, "zero-point_change_eV": 0.01, "rates": {"100 °C": {"prefactor_THz": 5.8, "log10_of_the_rate_per_second": {"r²SCAN": -10.6, "HSE06": -11.0, "DD-PBE0": -10.7, "HISS": -11.6, "HSE06, relaxed": -11.0}, "range_in_decades": 0.9}, "250 °C": {"prefactor_THz": 6.4, "log10_of_the_rate_per_second": {"r²SCAN": -3.9, "HSE06": -4.2, "DD-PBE0": -3.9, "HISS": -4.6, "HSE06, relaxed": -4.2}, "range_in_decades": 0.7}, "400 °C": {"prefactor_THz": 6.7, "log10_of_the_rate_per_second": {"r²SCAN": -0.2, "HSE06": -0.4, "DD-PBE0": -0.2, "HISS": -0.7, "HSE06, relaxed": -0.4}, "range_in_decades": 0.5}}}], "barriers_of_the_other_hops_that_were_found,_in_r²SCAN_at_the_lower_cutoff_eV": [2.03, 2.24, 2.25]}], "note_on_the_runs": "A run of rough relaxations has up to four, with the time of all and the steps of the longest.", "run_times": ["rough r²SCAN relaxations of a search, in our DFT code, 5 runs (168 atoms): 646 to 1,958 s each on 4 vCPUs (Intel Xeon).", "rough r²SCAN bands, with their saddles and descents, in our DFT code, 8 runs (168 atoms): 271 to 5,786 s each on 4 vCPUs (AMD EPYC, Intel Xeon).", "r²SCAN saddle search and single point, in our DFT code (168 atoms): 294 s on 8 vCPUs (Intel Xeon).", "single points in HSE06, DD-PBE0, HISS, with the search for lower states, in our DFT code, 2 runs (168 atoms): 43 to 46 s each on one H100.", "HSE06 saddle search and single point, in our DFT code (168 atoms): 31 s on one H100.", "r²SCAN relaxation and single point, in our DFT code (168 atoms): 272 s on 8 vCPUs (Intel Xeon).", "HSE06 relaxation and single point, in our DFT code (168 atoms): 24 s on one H100.", "the whole cell's rough r²SCAN force constants, by finite differences, in our DFT code, 2 runs (168 atoms): 204 to 228 s each on one H100."]}